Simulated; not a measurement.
{"series": "Adsorption of AlMe3 on bixbyite In₂O₃(111)", "what_changes": "how the surface is ended", "about": "These values are gathered from the members' own records, and the series may have further members that aren't given here. A pair of members is compared in the methods that have both. The methods disagree on it if two put it in opposite orders, each by more than any stated margin, and it's otherwise too close to tell if one is within that margin. Signs are counted likewise. A percentage is null where the mean size is within the margin. Agreement between methods doesn't show that they're right.", "quantities": [{"quantity": "adsorption energy, in eV", "methods_and_checks": ["Plane-wave PAW DFT, with one adsorbate in a periodic slab's cell. A learned potential proposed the poses, r²SCAN+rVV10 relaxed the best, and the other functionals took its lowest structure, which they relaxed again on metals and left as it was elsewhere, so another form may be lower in them. Each value is for the lowest structure found in which the adsorbate stays whole, counted from the clean slab and the free adsorbate, and is negative for binding. A member that reacted in every start, or in effect in its lowest structure, is missing. Reactions weren't searched for and no barrier was calculated, so a member with no remark on a lower product may be only metastable too. Members can also differ in their cell, as each one's coverage shows, and unlike surfaces in their slab's thickness and in how fully they're ended."], "members": [{"member": "bare bixbyite In₂O₃(111)", "note": "0.6 per nm²; Al bonded to the surface's O at 1.79 Å; counted from the monomer, though its vapour can be largely dimers; the search also met a lower product of a reaction, at -4.35 eV in r²SCAN+rVV10; that product may have a partly filled band, so its energy may depend more than usual on the coverage; its class is unchecked against measurements; its own record has a doubt", "r²SCAN+rVV10": -2.45, "rev-vdW-DF2": -2.03, "RPBE-D3": -1.88, "HSE06-D3": -2.53, "ωB97M-V": -2.5}, {"member": "fluorinated bixbyite In₂O₃(111), with 3.4 bridging F per nm²", "note": "0.6 per nm²; Al bonded to the surface's O at 1.84 Å; counted from the monomer, though its vapour can be largely dimers; the search also met a lower product of a reaction, at -2.34 eV in r²SCAN+rVV10; that product may have a partly filled band, so its energy may depend more than usual on the coverage; its class is unchecked against measurements; its own record has a doubt", "r²SCAN+rVV10": -2.07, "rev-vdW-DF2": -1.62, "RPBE-D3": -1.41, "HSE06-D3": -2.09, "ωB97M-V": -2.06}, {"member": "fluorinated bixbyite In₂O₃(111), with 10.1 F per nm²", "note": "0.6 per nm²; Al bonded to the surface's F at 1.76 Å, with 1 Al–C bond much stretched; counted from the monomer, though its vapour can be largely dimers; the search also met a lower product of a reaction, at -4.88 eV in r²SCAN+rVV10; that product may have a partly filled band, so its energy may depend more than usual on the coverage; its class is unchecked against measurements; its own record has a doubt", "rev-vdW-DF2": -1.98, "RPBE-D3": -1.78, "HSE06-D3": -2.22, "ωB97M-V": -2.18}, {"member": "hydroxylated bixbyite In₂O₃(111), with 3.4 bridging OH per nm²", "note": "0.6 per nm²; Al bonded to the surface's O at 1.84 Å; counted from the monomer, though its vapour can be largely dimers; the search also met a lower product of a reaction, at -2.59 eV in r²SCAN+rVV10; that product may have a partly filled band, so its energy may depend more than usual on the coverage; its class is unchecked against measurements; its own record has a doubt", "rev-vdW-DF2": -1.73, "RPBE-D3": -1.59, "HSE06-D3": -2.24, "ωB97M-V": -2.2}]}]}